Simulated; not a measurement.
{"reaction": "Ir(acac)(CO)2 + HCl → IrH(acac)Cl(CO)2", "what": "Oxidative addition in the gas: the metal inserts into the Cl–H bond of HCl.", "abbreviations": {"acac": "acetylacetonate, C5H7O2"}, "about": "One reaction of two uncharged molecules in the gas. The first is a precursor for atomic layer or chemical vapour deposition, a fragment of one or the product of its earlier exchanges, and the other a co-reactant, etchant, by-product or radical that it may meet. Such reactions run where doses overlap, and are only analogues of those on a surface. The reaction was listed by rule, so the same pair may react faster in another way, and its molecules may never have been made. Each is taken as a monomer, though some, such as BH3 and many of Al's, dimerise. Formulas show which atoms are joined, and no multiple bonds.", "method": {"program": "PySCF 2.15.1, in Gaussian basis sets with density fitting. Elements beyond Kr have scalar-relativistic core potentials, and lighter ones no relativity.", "search": "The learned potential OrbMol-v2 searched each molecule's shapes, conformers and spins. It sought the path from random guesses with the bonds half made, and by drawing the free molecules together, and followed each saddle down on both sides. Isomers of one complex are taken to interconvert freely.", "structures": "The lowest few forms of each molecule and the lowest path's saddles were relaxed in ωB97X-D3(BJ), in def2-TZVP with def2-SVP on C and H. So were that path's intermediates, and the reactants' complex and the deepest one where the potential binds them by over 34 kJ/mol, in one whole spin. That functional also gave the harmonic vibrations (by finite differences), the dipoles, the Mayer bond orders and the Hirshfeld charges, whose free atoms are spherical, spin-restricted Hartree–Fock ones.", "energies": "Single points on those structures in def2-TZVPD, with no counterpoise correction. ωB97M-V is the main method, and each molecule has the spin that is lowest in it. Open shells are unrestricted, and so is a singlet saddle, pair's complex or molecule with a partly filled d shell, where ωB97X-D3(BJ) finds that lower. Those states were tested for stability only in that functional, from which the others start. The d⁰ molecules of Cr, Ru and Os were tested too, unless a doubt says otherwise, but are taken as open shells only where all four functionals prefer that by 8 kJ/mol or more, since exact exchange favours it. Other singlet molecules are restricted and untested. r²SCAN has no exact exchange, and usually puts barriers too low. Spin–orbit coupling is left out, but for the levels of free O, OH and halogen atoms, which are from separate first-order PBE0 runs in our DFT code.", "thermal_terms": "Ideal gases at 1 bar, of rigid rotors with unscaled harmonic vibrations, each in one conformer. The entropy of modes under about 100 cm⁻¹ is damped by Grimme's formula. All the methods share these terms.", "rates": "Transition-state theory from the free reactants over each saddle, with Eckart's tunnelling. That is in series with their meeting, as hard spheres 5 Å across, and with the products' parting, by detailed balance with such a meeting (or for a single product, with its falling apart at kT/h). They're forward rates, in the limit of high pressure, with any complex in a steady state. An error of 10 kJ/mol changes one eightfold at 300 °C. The shared entropies' error can be tenfold too, and isn't in the spread."}, "known_errors": ["Against measurements on small molecules, ωB97M-V missed three of our five marks. Its reaction enthalpies are off by 7 kJ/mol on average (8%) in 27 cases with no transition metal, which passed, and by 20 (24%) in 14 with one, which missed. Its 16 rates of abstraction are off threefold on average, which passed. Its 12 other rates are off twentyfold, and their changes between like cases by 106%, which missed. The worst are its only two of transition metals: Ti(NMe2)4 with NH3 is ten million times too slow, for no known reason, and Fe(CO)4 with H2, which changes spin, 20,000 times too fast. Its 20 activation energies are off by 7 kJ/mol (42%), which missed. In that order CCSD(T), which lacks that Ti case, is off by 6%, 16%, elevenfold, eightfold and 21%. Four more cases have no calculated rate. Nearly all the rates are of silanes and germanes, and none is of Mo, W, Ru, Rh or Ir, nor of an exchange between centres, a silylation, an addition to an oxo or a transfer of O.", "In 47 random cases with a rate, most of them small, a separate search from other random starts gave one over ten times higher in 1 (2%), by 300,000 times, and over ten times lower in 2.", "DFT refines only the potential's lowest saddle for a stage, unless that fails. "], "molecules": {"Ir(acac)(CO)2": {"spin": "singlet", "charges_e": ["Ir +0.09"], "dipole_D": 4.24, "symmetry_number": 2}, "HCl": {"spin": "singlet", "reacting_bonds": ["Cl–H 1.28 Å, order 0.99"], "charges_e": ["Cl -0.13"], "dipole_D": 1.26, "symmetry_number": 1}, "IrH(acac)Cl(CO)2": {"spin": "singlet", "reacting_bonds": ["Ir–Cl 2.34 Å, order 0.75", "Ir–H 1.57 Å, order 0.86"], "charges_e": ["Ir +0.24"], "dipole_D": 3.9, "symmetry_number": 1}}, "the_parted_bond_in_the_product": "Cl–H 2.79 Å, order 0.02", "reaction_enthalpy_at_298_K_kJ_mol": {"ωB97M-V": -44.0, "PW6B95-D3(BJ)": -30.5, "PBE0-D3(BJ)": -38.5, "r²SCAN-D4": -49.1, "range": "18.6 kJ/mol, 46% of their mean size", "signs": "agree"}, "of_which_zero_point_kJ_mol": 10.2, "reaction_entropy_at_298_K_J_mol_K": -139.6, "ωB97M-V_reaction_free_energy_at_1_bar_kJ_mol": {"100 °C": 8.4, "200 °C": 22.9, "300 °C": 37.3, "400 °C": 51.7}, "paths": [{"whole_spin": "singlet", "tries": 176, "path": "The lowest found. A lower one may exist.", "stages": [{"saddle_between": "the reactants' complex and the product, by descents on the potential, whose saddle is like this one", "imaginary_mode_cm-1": "695i", "enthalpy_over_the_free_reactants_at_298_K_kJ_mol": {"ωB97M-V": 78.7, "PW6B95-D3(BJ)": 80.9, "PBE0-D3(BJ)": 69.3, "r²SCAN-D4": 53.8, "range": "27.1 kJ/mol, 38% of their mean size", "signs": "agree"}, "of_which_zero_point_kJ_mol": 0.7, "entropy_at_298_K_J_mol_K": -136.3, "parting": ["Cl–H 1.72 Å, order 0.36"], "forming": ["Ir–Cl 2.61 Å, order 0.45", "Ir–H 1.62 Å, order 0.60"], "charge_on_the_first_reactants_atoms_e": 0.22, "structure_Å": "Ir 0.00 0.00 0.00; C -1.43 -4.05 0.94; H -2.23 -4.12 0.20; H -0.56 -4.59 0.53; H -1.74 -4.54 1.88; C -1.04 -2.61 1.14; O -0.78 -1.98 0.07; C -1.00 -2.08 2.44; H -1.24 -2.76 3.26; C -0.73 -0.75 2.78; C -0.79 -0.32 4.23; H 0.21 0.00 4.54; H -1.46 0.55 4.32; H -1.14 -1.12 4.89; O -0.42 0.20 1.98; C 0.40 -0.20 -1.82; O 0.65 -0.35 -2.92; C -0.53 1.75 -0.25; O -0.86 2.84 -0.38; Cl 2.21 -1.16 0.77; H 1.55 0.36 0.31"}]}], "rates": {"°C": [100, 200, 300, 400], "log10_rate_constant_cm3_per_molecule_and_s": {"ωB97M-V": [-24.4, -22.0, -20.4, -19.3], "PW6B95-D3(BJ)": [-24.8, -22.3, -20.6, -19.5], "PBE0-D3(BJ)": [-23.1, -21.0, -19.6, -18.6], "r²SCAN-D4": [-21.0, -19.3, -18.2, -17.4], "range": [3.8, 3.0, 2.4, 2.1]}, "ωB97M-V_log10_chance_per_collision": [-15.0, -12.7, -11.1, -10.0], "ωB97M-V_limited_at_300_°C_by": "a saddle", "ωB97M-V_tunnelling_factor_at_the_highest_saddle": [1.4, 1.2, 1.1, 1.1]}, "doubts": ["A single product has to lose its energy in collisions, so at a reactor's low pressure the rate can be far lower, or the product may fall apart in another way."], "run_times": ["search over shapes, conformers and spins, with the learned potential OrbMol-v2, 3 runs (2 to 21 atoms): 10 to 170 s each on 4 vCPUs (AMD EPYC).", "ωB97X-D3(BJ) relaxations and vibrations, and single points in four functionals, in PySCF, 2 runs (19 to 21 atoms): 1,615 to 2,744 s each on 16 vCPUs (AMD EPYC).", "ωB97X-D3(BJ) relaxations and vibrations, and single points in four functionals, in PySCF (2 atoms): 8 s on 4 vCPUs (AMD EPYC).", "search for a reaction's path, with the learned potential OrbMol-v2, 2 runs (21 atoms): 475 to 805 s each on 16 vCPUs (AMD EPYC, Intel Xeon).", "ωB97X-D3(BJ) saddle search and vibrations, and single points in four functionals, in PySCF (21 atoms): 1,696 s on 16 vCPUs (AMD EPYC)."]}